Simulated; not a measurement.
{"series": "Adsorption of the hydrides of Si, P, S and Cl on Si(111), with one OH on each top Si atom", "what_changes": "the element", "about": "These values are gathered from the members' own records, and the series may have further members that aren't given here. A pair of members is compared in the methods that have both. The methods disagree on it if two put it in opposite orders, each by more than any stated margin, and it's otherwise too close to tell if one is within that margin. Signs are counted likewise. A percentage is null where the mean size is within the margin. Agreement between methods doesn't show that they're right.", "quantities": [{"quantity": "adsorption energy, in eV", "methods_and_checks": ["Plane-wave PAW DFT, with one adsorbate in a periodic slab's cell. A learned potential proposed the poses, r²SCAN+rVV10 relaxed the best, and the other functionals took its lowest structure, which they relaxed again on metals and left as it was elsewhere, so another form may be lower in them. Each value is for the lowest structure found in which the adsorbate stays whole, counted from the clean slab and the free adsorbate, and is negative for binding. A member that reacted in every start, or in effect in its lowest structure, is missing. Reactions weren't searched for and no barrier was calculated, so a member with no remark on a lower product may be only metastable too. Members can also differ in their cell, as each one's coverage shows, and unlike surfaces in their slab's thickness and in how fully they're ended."], "members": [{"member": "SiH4", "note": "0.9 per nm²; no bond to the surface; its class is unchecked against measurements", "r²SCAN+rVV10": -0.2, "rev-vdW-DF2": -0.19, "RPBE-D3": -0.19, "HSE06-D3": -0.24, "ωB97M-V": -0.21}, {"member": "PH3", "note": "0.9 per nm²; no bond to the surface; its class is unchecked against measurements", "r²SCAN+rVV10": -0.3, "rev-vdW-DF2": -0.3, "RPBE-D3": -0.26, "HSE06-D3": -0.35, "ωB97M-V": -0.29}, {"member": "H2S", "note": "0.9 per nm²; hydrogen-bonded; its class is unchecked against measurements", "r²SCAN+rVV10": -0.44, "rev-vdW-DF2": -0.44, "RPBE-D3": -0.41, "HSE06-D3": -0.48, "ωB97M-V": -0.37}, {"member": "HCl", "note": "0.9 per nm²; H bonded to the surface's O at 1.21 Å, hydrogen-bonded, with 1 Cl–H bond much stretched; its class is unchecked against measurements; its own record has a doubt", "r²SCAN+rVV10": -0.56, "rev-vdW-DF2": -0.54, "RPBE-D3": -0.41, "HSE06-D3": -0.54, "ωB97M-V": -0.38}], "agreement": {"margin": 0.05, "all methods": {"on_each_member's_sign": {"agree": 4, "disagree": 0}, "on_each_pair's_order": {"agree": 5, "disagree": 0, "too_close_to_tell": 1}}, "rev-vdW-DF2 against r²SCAN+rVV10": {"on_each_member's_sign": {"agree": 4, "disagree": 0}, "on_each_pair's_order": {"agree": 6, "disagree": 0}, "mean_difference": 0.0075, "mean_absolute_difference_as_percent_of_the_mean_size": 2.0, "mean_absolute_difference_in_changes_between_members_as_percent_of_their_mean_size": 5.7}, "RPBE-D3 against r²SCAN+rVV10": {"on_each_member's_sign": {"agree": 4, "disagree": 0}, "on_each_pair's_order": {"agree": 5, "disagree": 0, "too_close_to_tell": 1}, "mean_difference": 0.0575, "mean_absolute_difference_as_percent_of_the_mean_size": 15.3, "mean_absolute_difference_in_changes_between_members_as_percent_of_their_mean_size": 35.2}, "HSE06-D3 against r²SCAN+rVV10": {"on_each_member's_sign": {"agree": 4, "disagree": 0}, "on_each_pair's_order": {"agree": 6, "disagree": 0}, "mean_difference": -0.0275, "mean_absolute_difference_as_percent_of_the_mean_size": 10.0, "mean_absolute_difference_in_changes_between_members_as_percent_of_their_mean_size": 17.2}, "ωB97M-V against r²SCAN+rVV10": {"on_each_member's_sign": {"agree": 4, "disagree": 0}, "on_each_pair's_order": {"agree": 5, "disagree": 0, "too_close_to_tell": 1}, "mean_difference": 0.0625, "mean_absolute_difference_as_percent_of_the_mean_size": 18.0, "mean_absolute_difference_in_changes_between_members_as_percent_of_their_mean_size": 51.6}}}]}